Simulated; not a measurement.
{"formula": "ZnAu2I4", "space_group": "I-42m", "property": "effective masses", "method": {"name": "r²SCAN+rVV10 without spin–orbit coupling or phonons, as the bare bands' conductivity masses, averaged over each edge's carriers at 300 K", "program": "The DFT code and BoltzTraP2 26.3.1", "known_error": "In our tests against HSE06 with spin–orbit coupling, r²SCAN's mean masses were 8% off for the electrons of 12 semiconductors and 13% off for the holes of nine, which were mostly too light."}, "notes": ["A carrier's mass is the harmonic mean over directions.", "The distance to the next band is the least at one k-point, among the states within 0.1 eV of the edge.", "Spin–orbit coupling on its heavy atoms can change the masses markedly.", "Spin–orbit coupling splits a degenerate valence top, and can make the holes' density-of-states mass lighter.", "The remaining notes are on the crystal's structure and ground state.", "In our tests on compounds of Rh, Ir, Pd, Pt or Au with oxygen or a halogen, the gap in r²SCAN+rVV10 was typically 30 to 50% narrower than HSE06's, which may itself be too wide.", "With spin–orbit coupling a gap in r²SCAN+rVV10 is usually too narrow, so it needn't be nearer the real one than the gap without."], "structure": {"cell": {"a": 6.321, "c": 11.873}, "sites": [["Au", "4d", 0, 0.5, 0.25], ["Zn", "2a", 0, 0, 0], ["I", "8i", 0.2467, 0.2467, 0.3883]], "relaxed_in": "r²SCAN+rVV10", "starting_structure": "a guess, made by putting other elements into a structure that a learned potential had relaxed, and scaling its cell"}, "values": {"electron_mass_mₑ": 0.2, "electron_masses_by_direction_mₑ": {"in the ab plane": 0.19, "along c": 0.24}, "electron_density_of_states_mass_mₑ": 0.19, "effective_density_of_conduction_states_at_300_K_per_cm3": 2.2e+18, "conduction_bottom_at": "Γ", "distance_to_the_next_conduction_band_eV": 1.52, "hole_mass_mₑ": 0.79, "hole_masses_by_direction_mₑ": {"in the ab plane": 0.72, "along c": 0.96}, "hole_density_of_states_mass_mₑ": 1.3, "effective_density_of_valence_states_at_300_K_per_cm3": 3.8e+19, "valence_top_at": "Γ", "distance_to_the_next_valence_band_eV": 0.0}, "ground_state": {"method": "r²SCAN+rVV10", "program": "dft", "energy_above_hull_meV_per_atom": 111, "magnetic_order": "none"}, "notes_on_the_results": {"notes": ["Two bands meet at the valence top, to within 5 meV.", "The remaining notes are on the crystal's structure and ground state.", "Another structure of this formula, one built by analogy with a form of Ag₂ZnI₄, in space group Pmn2_1, lies 22 meV per atom below the crystal."]}, "run_times": {"this_property": ["r²SCAN+rVV10 single point with band energies, 2 runs (7 atoms, 36 k-points): 15 s (bands at 30 k-points) and 24 s (bands at 58 k-points) on 4 vCPUs (Intel Xeon).", "r²SCAN+rVV10 single point with band energies, 4 runs (7 atoms, 36 k-points): from 16 s (bands at 256 k-points) to 29 s (bands at 320 k-points) on 16 vCPUs (Intel Xeon), summing to 81 s.", "BoltzTraP2, band interpolation and Boltzmann transport (7 atoms, 4 bands, 464 irreducible k-points): 15 s on 4 vCPUs (Intel Xeon).", "Together these used 25 vCPU-minutes."]}}